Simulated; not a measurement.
{"property": "local vibrational modes of a defect", "host": "monoclinic HfO₂", "formula": "HfO2", "defect": "an interstitial O", "symbol": "O_i", "charge": "+2", "space_group_of_the_host": "P2_1/c", "series": ["Local modes of an interstitial atom in monoclinic HfO₂", "Local modes of O_i in monoclinic HfO₂, by charge", "Local modes of O_i(+2) across hosts"], "method": "Every value is calculated by DFT, and not measured, in the plane-wave PAW program VASP 6.6.1, and is in the meta-GGA r²SCAN unless it's under another method's name. The cell has 96 sites, on the lattice of r²SCAN in our DFT code, with one mean-value k-point, a cutoff of 500 eV and the PAW files Hf_sv_GW and O_GW_new. Its charge has a uniform background, and its forces no correction for that. Each run began with a rough one in PBEsol, from neutral atoms, whose mismatch in charge can set off a BRMIX warning there. The form and spin that it starts from were the lowest at this charge in HSE06, in a search of many sites, shapes and spins in our DFT code, on an earlier build, in which this charge is stable for some Fermi levels. That leaves out states whose carrier spreads into the host's bands. Such a search misses a lower form in about 4% of cases. r²SCAN relaxed that start, and moved the light atom (O#1) by ±0.02 Å along three axes. The other force constants began as the perfect supercell's in r²SCAN, with guessed springs for new bonds. Those that a local mode needs were then calculated, by further moves along it, until at least 95% of it lay along calculated moves. That analysis is by our own code. To compare methods, the screened hybrid HSE06 and the GGAs PBEsol and RPBE were each set to relax the defect in that cell, and to move one light atom there along its stiffest axis. All keep that one lattice. Each method's own would change its values. There is no dispersion term, spin–orbit coupling, temperature or zero-point expansion of the lattice.", "lab_check": "For modes of heavier atoms, r²SCAN passed a check against 45 measured lines in semiconductors, with none in an oxide. It found no mode for one. Its harmonic values of the rest were 2.0% off on average and 9% at worst, and its changes between defects in one host were 8% off, with the right sign in 269 of the 270 that were over 3%. HSE06 was about 2% off, and PBEsol and RPBE 3 to 4% too low. Over both H and heavier atoms, 45 isotope shifts were 4.6% off. Most of the measured lines were read in abstracts, reviews and tables, and no mode in a gap of the host's bands was among them.", "known_error": "In 95 defects in oxides, nitrides and other crystals with wide gaps, a cell of about twice this size changed local modes by 0.5% on average and 2.6% at most, but for one that relaxed otherwise. A 2×2×2 k-mesh changed those of about 120 defects by 0.2% on average and 3% at most. Harder PAW files at 950 eV changed 115 defects' modes by 0.5% on average and 7% at most. Moving every atom changed three defects' by at most 0.2%. A mode near a band's edge can count as local in one cell and not in another, and one can be missed if it's weakly localised, above all in a gap, or if it lies mostly on a displaced neighbour. Under 1,000 cm⁻¹ HSE06's values, which come from its forces, are now and then rough. ", "definitions": "A local mode here lies outside the perfect crystal's phonon bands (over 1% above their top, or in a gap and 2.5% clear of them), and has at least 30% of its kinetic energy on the light atoms and their neighbours. The defect's other atoms may have modes of their own, which are given apart, and only where they were calculated and lie over 2% above the bands. The point group is that of the atoms within about 3 Å of the defect, to 0.05 Å. Modes that it makes degenerate are given as one, at their mean, since the cell's shape and its k-points can split them, and can lower the point group too. Wavenumbers are harmonic unless they're called anharmonic, and are for each element's commonest isotope. Whether a mode shows in infrared absorption or Raman scattering isn't calculated. A light atom's force constants and own wavenumbers are with every other atom held, along its three principal axes, and aren't lines of a spectrum. Its quartiles are those of the wavenumbers among which its kinetic energy along that axis is shared once all atoms move. Inside the host's bands these are rough, since they rest mostly on the perfect crystal's force constants, and are no sharp lines. A small v is a vacancy.", "notes": ["In the search this charge was not stable in r²SCAN, so it may not occur in equilibrium."], "structure_in_r²SCAN": {"shape": "One O lies between the sites, with 2 O at 1.47 to 1.50 Å and 2 Hf at 2.26 to 2.63 Å.", "point_group": "C1", "atoms_Å": {"O#1": "0.000 0.000 0.000", "O#2": "0.334 -1.359 -0.434", "O#3": "-0.057 0.904 -1.195", "Hf#4": "1.945 0.041 -1.156", "Hf#5": "-1.680 0.407 1.982"}, "largest_force_left_eV/Å": 0.009}, "electrons_in_r²SCAN": {"net_spin_μB": 0, "least_gap_within_one_spin_at_the_k_point_eV": 2.81, "energies_of_other_net_spins_above_it_unrelaxed_eV": {"2 μB": 2.95}}, "top_of_the_host's_phonon_bands_in_r²SCAN": "820 cm⁻¹, from the force constants of a perfect cell of 144 sites. Those lack the long-range field of the longest longitudinal optical waves, which may lie higher, or in a gap. Without that field a gap among the optical bands can also close, and a mode in it then isn't listed.", "local_modes": "In r²SCAN none was found about O#1, whose motion is shared among the host's own modes, or only weakly localised.", "light_atoms_in_r²SCAN": [{"atom": "O#1", "neighbours_Å": {"O#2": 1.465, "O#3": 1.5, "Hf#4": 2.263, "Hf#5": 2.63}, "principal_axes": [{"axis": "0.25 -0.32 -0.91", "force_constant_eV/Å²": 23.1, "own_wavenumber_cm⁻¹": 626, "quartiles_cm⁻¹": [290, 700, 820]}, {"axis": "-0.10 -0.95 0.31", "force_constant_eV/Å²": 13.9, "own_wavenumber_cm⁻¹": 486, "quartiles_cm⁻¹": [350, 460, 600]}, {"axis": "0.96 -0.01 0.27", "force_constant_eV/Å²": 7.17, "own_wavenumber_cm⁻¹": 349, "quartiles_cm⁻¹": [290, 320, 380]}]}], "own_wavenumber_of_O#1_along_its_stiffest_axis": {"by_method_cm⁻¹": {"r²SCAN": 626, "HSE06": 717, "PBEsol": 593, "RPBE": 579}, "methods'_range_as_%_of_their_mean": 21.9}, "bonds_by_method_Å": {"mean from O#1 to O#2 and O#3": {"r²SCAN": 1.482, "HSE06": 1.434, "PBEsol": 1.491, "RPBE": 1.507}}, "host_crystal": {"primitive_cell_Å": ["5.1136 0.0000 -0.0068", "0.0000 5.1816 0.0000", "-0.8647 0.0000 5.2237"], "supercell_matrices": {"96 sites": [[0, 0, -2], [2, 0, 1], [-1, -2, 0]]}}, "run_times": ["r²SCAN relaxation, force constants and local modes, in VASP, in the small cell (97 atoms): 3,083 s on 16 vCPUs (AMD EPYC).", "HSE06 relaxation and displacements, in VASP, in the small cell (97 atoms): 3,464 s on 32 vCPUs (AMD EPYC).", "PBEsol relaxation and displacements, in VASP, in the small cell (97 atoms): 687 s on 16 vCPUs (AMD EPYC).", "RPBE relaxation and displacements, in VASP, in the small cell (97 atoms): 626 s on 16 vCPUs (AMD EPYC).", "r²SCAN single point at another spin, in VASP, in the small cell (97 atoms): 224 s on 32 vCPUs (Intel Xeon)."]}